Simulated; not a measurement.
{"property": "nucleation of a metal on a surface: a small cluster, flat against heaped", "metal": "Mn", "atoms": 2, "substrate": "W(110)", "series": ["Mn clusters on W(110), by the number of atoms", "Clusters of 2 atoms on W(110), by the metal", "Clusters of 2 Mn atoms, by the substrate"], "slab": "The slab was cut from the bulk crystal, and its lowest 48 atoms are held. Its cell has 96 atoms.", "method": "Plane-wave PAW DFT, with a dipole correction, a 3×3 k-mesh and 0.15 eV of Gaussian smearing, from which the energies are extrapolated to none. r²SCAN+rVV10 (cutoff 510 eV) chose the structures. RPBE (420 eV) and PBEsol (420 eV) relaxed those again wherever they give a value, with no wider search. Each of these has its own lattice constant. In the DFT code each final energy had a search for lower electronic states with collinear spins, which doesn't try every magnetic order. There is no spin–orbit, zero-point or thermal term, and no vibrations were calculated. The free atom is in each method's lowest state, which needn't be the real atom's.", "search": "The learned potentials PET-MAD-S v1.6.0 and PET-OMat-S v1.0.0 (with D3) relaxed 200 random, grown and altered starts, and any that split or came within 4.3 Å of its periodic image was dropped. r²SCAN+rVV10 at 450 eV on a 2×2 k-mesh shifted off Γ began to relax 5 of their low structures, and went on with 5, of which 3 had the full settings. A potential also chose some of the relaxations' steps, but every structure here ends on DFT's own forces (at most 0.06 eV/Å, or 0.08 in the other relaxed methods).", "definitions": "A cluster is heaped if an atom sits on top of others, or stands over 1.2 Å above one and clearly further from the slab, so an upright one counts. Any other is called flat, and can be tilted, puckered or even three-dimensional. Either may be a saddle. One under which a bond of the slab has parted counts apart, as reacted. Reactions, alloying and defects weren't searched for. But for their difference, the energies are of the lower of flat and heaped, and a positive binding is a gain.", "known_errors": "This method missed our own marks against measurements. In r²SCAN+rVV10, dimers' binding on metals had a median error of 47% (0.09 eV; always guessing the measured median gives 34%), too strong in 6 of 14, with the right sign in 10 of 11 changes over 0.1 eV. Lone atoms' binding, nearly all on metals, had a median error of 26% (0.53 eV; always guessing the measured median gives 15%), too strong in 21 of 26, with the right sign in 48 of 62 changes over 0.1 eV. Whether the flat cluster of six is the lower gave the observed wetting in 50 of 59 pairs, and wrongly said 'wets' in 9 and 'does not wet' in 0, while guessing that metals alone are wetted gets 50. No nitride, silica or passivated face was among these. A search of twice the effort from another seed, on 25 random pairs of this sort, ended over 0.1 eV lower for 8 of 129 structures and as much higher for 1 (by at most 1.2 eV, or 11% of that one's binding against free atoms). It found 6 forms that the first hadn't, and missed 3. With a denser mesh (and a metal one layer thicker) or a wider sheet, the binding per atom of 12 clusters of four against free atoms moved by at most 0.09 eV (2%). Heaped less flat moved by at most 0.11 eV (10% of its mean size), but for one case whose new search missed the lowest heap, by 2.0 eV.", "energies_eV": {"binding per atom, against lone adatoms": {"r²SCAN+rVV10": 0.08, "RPBE": 0.1, "PBEsol": 0.17}, "binding of the last atom, against a lone adatom": {"r²SCAN+rVV10": 0.16, "RPBE": 0.2, "PBEsol": 0.33}, "binding per atom, against free atoms": {"r²SCAN+rVV10": 3.59, "RPBE": 3.15, "PBEsol": 4.07}}, "agreement_on_the_sign": {"binding per atom, against lone adatoms": "all 3 methods agree"}, "forms_not_found": {"heaped": "Of the heaped structures that r²SCAN+rVV10 followed, 2 became flat."}, "structures_in_r²SCAN+rVV10": {"surface_cell_ang": [[10.95, -7.74], [7.3, 10.33]], "flat": {"shape": "a line", "raised_atoms": 0, "distances_between_neighbours_ang": [2.82], "each_atom's_nearest_in_the_slab_ang": ["W 2.58, W 2.61, W 2.97", "W 2.58, W 2.61, W 2.97"], "heights_over_the_clean_slab's_highest_atom_but_H_ang": [2.05, 2.05], "largest_move_of_a_slab_atom_but_H_ang": 0.09, "bader_charge_e": 0.5, "atoms'_Hirshfeld_moments_muB": [4.2, 4.2], "moment_of_the_cell_muB": 7.5, "work_function_eV": 4.47, "binding_within_the_cluster_lifted_off_and_frozen_eV": 0.5, "binding_of_that_frozen_cluster_to_the_slab_eV": 6.68, "distance_to_its_periodic_image_ang": 11.1, "atoms_from_its_middle_ang": ["Mn 0.40 -1.35 0.00", "Mn -0.40 1.35 0.00"], "nearest_slab_atoms_ang": ["W 0.48 2.63 -2.06", "W -0.48 -2.64 -2.06", "W -1.39 -0.04 -1.98", "W 1.39 0.04 -1.98", "W -2.26 2.57 -2.01", "W 2.26 -2.57 -2.01"]}}, "lone_adatom": {"binding_against_the_free_atom_eV": {"r²SCAN+rVV10": 3.51, "RPBE": 3.05, "PBEsol": 3.91}, "in_r²SCAN+rVV10": {"each_atom's_nearest_in_the_slab_ang": ["W 2.60, W 2.60, W 2.99"], "heights_over_the_clean_slab's_highest_atom_but_H_ang": [2.05], "largest_move_of_a_slab_atom_but_H_ang": 0.05, "bader_charge_e": 0.31, "atoms'_Hirshfeld_moments_muB": [4.3], "moment_of_the_cell_muB": 3.8, "work_function_eV": 4.63}}, "free_atom's_unpaired_electrons": {"r²SCAN+rVV10": 5.0, "RPBE": 5.0, "PBEsol": 5.0}, "clean_slab_in_r²SCAN+rVV10": {"work_function_eV": 4.98}, "run_times": ["search for a cluster's structures on the learned potential PET-MAD-S v1.6.0, 2 runs (97 to 98 atoms): 203 to 305 s each on 8 vCPUs (AMD EPYC, Intel Xeon).", "search for a cluster's structures on the learned potential PET-OMat-S v1.0.0, 2 runs (97 to 98 atoms): 137 to 263 s each on 8 vCPUs (AMD EPYC, Intel Xeon).", "r²SCAN+rVV10 points of a first look at a cluster (first steps chosen on PET-MAD-S v1.6.0, corrected to them), in the DFT code, 3 runs (97 to 98 atoms): 352 to 887 s each on 16 vCPUs (AMD EPYC, AMD EPYC 9755).", "r²SCAN+rVV10 points of a first look at a cluster (first steps chosen on PET-OMat-S v1.0.0, corrected to them), in the DFT code, 4 runs (97 to 98 atoms): 401 to 999 s each on 16 vCPUs (Intel Xeon).", "r²SCAN+rVV10 points that relax a cluster (first steps chosen on PET-OMat-S v1.0.0, corrected to them), in the DFT code, 4 runs (97 to 98 atoms): 686 to 3,567 s each on 16 vCPUs (Intel Xeon, Intel Xeon 6975P-C).", "r²SCAN+rVV10 points that relax a cluster (first steps chosen on PET-MAD-S v1.6.0, corrected to them), in the DFT code, 3 runs (97 to 98 atoms): 806 to 1,380 s each on 16 vCPUs (Intel Xeon, Intel Xeon 6975P-C, Intel Xeon Platinum 8375C).", "r²SCAN+rVV10 points that relax a cluster, with the search for lower states (first steps chosen on PET-OMat-S v1.0.0, corrected to them), in the DFT code, 3 runs (97 to 98 atoms): 599 to 7,154 s each on 32 vCPUs (AMD EPYC, AMD EPYC 9755).", "r²SCAN+rVV10 points that relax a cluster, with the search for lower states (first steps chosen on PET-MAD-S v1.6.0, corrected to them), in the DFT code (98 atoms): 2,023 s on 32 vCPUs (AMD EPYC 9755).", "RPBE points that relax a cluster, with the search for lower states (first steps chosen on PET-OMat-S v1.0.0, corrected to them), in the DFT code, 2 runs (97 to 98 atoms): 799 to 2,043 s each on 32 vCPUs (Intel Xeon).", "PBEsol points that relax a cluster, with the search for lower states (first steps chosen on PET-OMat-S v1.0.0, corrected to them), in the DFT code, 2 runs (97 to 98 atoms): 615 to 753 s each on 32 vCPUs (AMD EPYC, AMD EPYC 9755).", "r²SCAN+rVV10 single points of a cluster lifted off its slab, with the search for lower states, in the DFT code (2 atoms): 87 s on 8 vCPUs (AMD EPYC 9755).", "r²SCAN+rVV10 relaxation of a bulk metal in the DFT code (1 atoms): 9 s on 8 vCPUs (AMD EPYC).", "r²SCAN+rVV10 relaxation of a clean slab (96 atoms): 824 s on 16 vCPUs (AMD EPYC).", "test of whether clusters break a slab's bonds, on the learned potential PET-MAD-S v1.6.0 (100 atoms): 100 s on 4 vCPUs (Intel Xeon).", "test of whether clusters break a slab's bonds, on the learned potential PET-OMat-S v1.0.0 (100 atoms): 63 s on 4 vCPUs (Intel Xeon).", "RPBE relaxation of a bulk metal in the DFT code (1 atoms): 7 s on 8 vCPUs (AMD EPYC).", "RPBE relaxation of a clean slab, 2 runs (96 atoms): 51 to 426 s each on 16 vCPUs (AMD EPYC).", "PBEsol relaxation of a bulk metal in the DFT code (1 atoms): 8 s on 8 vCPUs (AMD EPYC).", "PBEsol relaxation of a clean slab, 2 runs (96 atoms): 50 to 368 s each on 16 vCPUs (AMD EPYC).", "r²SCAN+rVV10 single point of a clean slab, with the search for lower states, in the DFT code (96 atoms): 1,299 s on 16 vCPUs (AMD EPYC).", "r²SCAN+rVV10 states of a free atom in the DFT code (1 atoms): 39 s on 8 vCPUs (AMD EPYC).", "RPBE single point of a clean slab, with the search for lower states, in the DFT code (96 atoms): 435 s on 16 vCPUs (AMD EPYC).", "RPBE states of a free atom in the DFT code (1 atoms): 13 s on 8 vCPUs (AMD EPYC).", "PBEsol single point of a clean slab, with the search for lower states, in the DFT code (96 atoms): 374 s on 16 vCPUs (AMD EPYC).", "PBEsol states of a free atom in the DFT code (1 atoms): 10 s on 8 vCPUs (AMD EPYC)."]}